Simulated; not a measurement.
{"material": "P6₃/mmc La(0001) on Fm-3m ZrO₂(111)", "family": "metals on semiconductors and insulators", "design": {"substrate": "ZrO2 Fm-3m", "film": "La", "fit": 1}, "method": "One abrupt interface between two stoichiometric slabs in vacuum, at 0 K, with the film strained to the substrate. Indices are on the axes of each space group's standard setting. Each crystal was relaxed beforehand in r²SCAN+rVV10 in VASP. The learned potential PET-MAD ranked its faces and endings, and with D3 chose the arrangement, and but for magnetic metals and some other magnets set the film's thinning and inner displacements and each slab's far face, which DFT holds as they are. r²SCAN+rVV10 in our DFT code (PAW, 480 eV, dipole correction) relaxed up to 6 Å on each side of the interface, and the same atoms of each slab alone, for up to three pairs of endings. The values are those of the pair with the highest work of separation less the cost of its two cuts, which is the potential's less what the bare slabs gain in DFT. Band edges are those of the unstrained bulk crystals in HSE06, plus any spin–orbit shift from r²SCAN in VASP, lined up by the atoms' potentials in each slab's middle, and followed to the interface along any field there.", "check_against_measurements": {"summary": "The barriers were compared with published measurements on 249 pairs, whatever face was measured and with a pair's two barriers related by its measured gap, and were 0.45 eV off for electrons and 0.53 for holes (root mean square), with the largest misses on wide gaps. Their differences between two substrates under one metal beat predicting none, though for electrons only narrowly without the gaps of over 5 eV, but those between two metals on one substrate didn't: they were 0.44 eV off against 0.38, though 70% of those measured at 0.2 eV or more had the right sign. The works were compared with those of 62 pairs, mostly from liquid drops on ceramics or glass and then raised by 28% (the median by which the solid metals' calculated surface energies exceed their liquids' measured surface tensions), and were 0.76 J/m² too high on average, most of all on nitrides, SiC and diamond, and their differences were worse than predicting none (1.04 against 0.54 J/m²). The dipole is unchecked. Where two metals' barriers were calculated to differ by 0.65 eV or more, the measured difference was typically a third of that, so a ranking of metals is the calculation's, and may not hold in real contacts. The 25 electron barriers that were calculated at 0.6 eV or less, with 1.5 eV or more for holes, were 0.5 eV too low on average. About a fifth of the library was added after this comparison: most of its magnets, ordered alloys and semimetals, every crystal of over 24 atoms, and those with Pr, Nd or a noble gas. Eleven electron barriers with those metals, seven of them Cr's, were then 0.77 eV off, or 0.43 without Cr on BN, which was 2.2 eV too low. Three more were stopped unfinished.", "properties": {"electron barrier": {"bar": "missed, with an error in a change of substrate of 0.63 eV, against a bar of 0.40 and 1.31 for predicting no change", "least_change_taken_as_resolved": "0.65 eV"}, "hole barrier": {"bar": "missed, with an error in a change of substrate of 0.80 eV, against a bar of 0.40 and 1.71 for predicting no change", "least_change_taken_as_resolved": "0.8 eV"}}, "failed": {"a barrier's change between two metals on one substrate": "an error of 0.44 eV, against a bar of 0.40 and 0.38 for predicting no change", "work of separation": "an error in a change of 1.04 J/m², against a bar of 0.45 and 0.54 for predicting no change"}}, "known_limit": "Against measurements of liquid metals on crystals with a gap, this method's works of separation did worse than predicting no change. They are those of ideal, clean faces, and can be many times the measured ones, above all on diamond, SiC and nitrides. Our DFT code often warns that a k-mesh, which is shifted off Γ, lacks the crystal's symmetry. For 107 bulk crystals with that warning, the HSE06 gaps were within 0.1 eV of VASP's. Its effect on the slabs is untested.", "warnings": ["Nothing tests how far the two crystals would react in time, or whether this interface could be grown. Other faces, endings or oxygen contents can give very different values."], "caution": "Some of these results are doubtful; see the notes after them.", "substrate": {"formula": "ZrO2", "space_group": "Fm-3m", "lattice_lengths_A": [5.081, 5.081, 5.081], "face": "(111)", "cells_in_the_ending": 1, "outer_planes_before_relaxing": "O, Zr at 0.7 Å, O at 1.5 Å, O at 2.9 Å", "on_the_relaxed_bare_face": "each element's outermost atom lies at a depth of 0.0 Å for O and 0.8 Å for Zr", "hse06_gap_eV": 5.0, "r2scan_rvv10_gap_without_spin_orbit_coupling_eV": 3.89, "spin_orbit_coupling_included": true, "bare_ionisation_energy_eV": 7.88, "bare_electron_affinity_eV": 2.89}, "film": {"formula": "La", "space_group": "P6_3/mmc", "lattice_lengths_A": [3.75, 3.75, 11.956], "face": "(0001)", "cells_in_the_ending": 1, "outer_planes_before_relaxing": "La, La at 3.0 Å", "note": "The lattice lengths are the unstrained crystal's, and the bare levels the strained film's.", "bare_work_function_eV": 3.41}, "fit": "1 cell of La(0001) on 1 of ZrO₂(111), with [2-1-10] along [10-1], in 11.2 Å² and 25 atoms; the film is strained by −4.2% and −4.2% in the plane and +6.7% along its normal", "values": {"electron_barrier_eV": 0.61, "hole_barrier_eV": 4.39, "work_of_separation_J_per_m2": 1.6, "shortest_distance_across_A": 2.75, "interface_dipole_eV": -0.08}, "standard_errors": {}, "definitions": {"electron_barrier_eV": "The substrate's conduction edge less the Fermi level.", "hole_barrier_eV": "The Fermi level less the substrate's valence edge.", "work_of_separation_J_per_m2": "The energy to part the interface into two relaxed slabs, with the film still strained.", "shortest_distance_across_A": "The shortest distance between an atom of the substrate and one of the film.", "interface_dipole_eV": "How far joining raises the film's levels against the substrate's, from where a common vacuum level puts them."}, "search": ["the learned potential PET-MAD, with D3's dispersion, relaxed 32 placings, and has a work of separation of 2.16 J/m² for this one", "ZrO₂ ends, before relaxing and in one cell of its face, in O, Zr at 0.7 Å, O at 1.5 Å, O at 2.9 Å", "La ends, before relaxing and in one cell of its face, in La, La at 3.0 Å"], "other_endings": [], "bonding": "shortest distance across 2.75 Å (La–O, the film's atom first); contacts within 1.17 times their covalent radii and 0.7 Å of both atoms' shortest: La–O 26.8 per nm² at 2.75 Å", "structure": {"cell_A": [[3.593, 0.0, 0.0], [-1.796, 3.111, 0.0], [0.0, 0.0, 43.2]], "symbols": "O Zr O O Zr O O Zr O O Zr O O Zr O O Zr O O Zr O La La La La", "substrate_atoms": 21, "positions_from_the_learned_potential_A": [[0.0, 2.07, 6.55], [1.79, 3.1, 7.34], [1.8, 1.04, 8.08], [1.8, 3.11, 9.49], [1.79, 1.03, 10.23], [0.0, 2.07, 10.96], [1.8, 1.04, 12.43], [0.0, 2.07, 13.17], [-0.0, 0.0, 13.9], [0.0, 2.07, 15.37], [-0.0, 0.0, 16.1], [1.8, 1.04, 16.83], [-0.0, 0.0, 18.3], [1.8, 1.04, 19.03], [0.0, 2.07, 19.77], [1.8, 1.04, 21.26], [-0.0, 2.08, 21.91], [0.0, 0.0, 22.7], [-0.0, 2.08, 24.22], [1.79, 3.11, 24.85], [1.8, 1.04, 25.91], [0.28, 1.75, 36.65], [-1.51, 2.79, 33.67], [2.04, 0.24, 30.51], [-0.0, 2.05, 27.66]], "relaxed_positions_A": [[0.0, 2.07, 6.55], [1.79, 3.1, 7.34], [1.8, 1.04, 8.08], [1.8, 3.11, 9.49], [1.79, 1.03, 10.23], [0.0, 2.07, 10.96], [1.8, 1.04, 12.43], [0.0, 2.07, 13.17], [0.0, 0.0, 13.9], [0.0, 2.07, 15.37], [0.0, 0.0, 16.1], [1.8, 1.04, 16.83], [0.0, 0.0, 18.3], [1.8, 1.04, 19.03], [0.0, 2.07, 19.77], [1.8, 1.04, 21.23], [0.0, 2.07, 21.96], [0.0, -0.0, 22.71], [0.0, 2.07, 24.2], [1.8, 3.11, 24.92], [1.8, 1.04, 25.87], [-0.01, 1.92, 36.91], [-1.8, 2.96, 33.92], [1.85, 0.99, 30.94], [0.0, 2.07, 27.68]], "largest_force_eV_per_A": 0.065}, "notes_on_the_results": {"warnings": ["The joined cell has rearranged, moving an atom of La in La by 2.0 Å, and another search could end elsewhere.", "Alone, the slab of La has rearranged, moving an atom of La by 2.0 Å, much as in the joined cell. Its bare levels are that slab's, and the work is measured against it."]}, "run_times": ["structure search with the learned potential PET-MAD and D3 (25 atoms): 79 s on 16 vCPUs (AMD EPYC).", "r²SCAN+rVV10 potentials and edges of a bulk crystal in our DFT code (3 atoms): 3 s on 16 vCPUs (AMD EPYC).", "HSE06 band edges of a bulk crystal in our DFT code (3 atoms): 7 s on 16 vCPUs (Intel Xeon).", "r²SCAN+rVV10 relaxation of a slab in our DFT code, 2 runs (4 to 25 atoms): 56 to 564 s each on 16 vCPUs (Intel Xeon).", "r²SCAN+rVV10 single point of a slab in our DFT code, 2 runs (4 to 25 atoms): 13 to 113 s each on 16 vCPUs (AMD EPYC).", "r²SCAN+rVV10 relaxation of a slab in our DFT code (21 atoms): 21 s on 16 vCPUs (AMD EPYC).", "r²SCAN+rVV10 single point of a slab in our DFT code (21 atoms): 36 s on 16 vCPUs (Intel Xeon)."]}